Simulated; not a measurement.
{"subject": "Diffusion of the O interstitial, at charge -2, along the (100) twin boundary of HfO2 (monoclinic)", "series": ["Interstitials diffusing along the (100) twin boundary of HfO2 (monoclinic), in which the moving element or its charge changes", "Diffusion of the O interstitial, at charge -2, along grain boundaries of HfO2 (monoclinic), in which the boundary changes"], "method": "Plane-wave PAW r²SCAN, at a cutoff of 540 eV, with no spin–orbit coupling, zero-point energy, tunnelling or entropy. The periodic cell has 288 sites and one defect, 10.6 Å from its images. Its size is fixed, as are the atoms at its second boundary, 15.1 Å away. The perfect crystal's cell has 240 sites, and meshes that are about as dense. A learned potential proposed the defect's forms and the hops between them, some of several atoms at once, within about 4.5 Å of the boundary. An optimiser of ours then relaxed on r²SCAN's forces the forms that might be lowest, and the forms and saddles of the lowest routes, aiming at 0.03 eV/Å, on 2 k-points and with a Gaussian smearing of 0.01 eV. Those runs had no spin. Hops in which atoms pass from site to site in a ring round the cell were left out. Each relaxed hop was traced from end to end, in steps that move no atom by more than about 0.7 Å, so a short one may have no points but its ends and its top. No frequencies were calculated. Each energy is a single point on 2 k-points, with a search for lower electronic states, extrapolated from a smearing of 0.01 eV. In the hybrids that search is the program's lighter one. The other methods are such single points on r²SCAN's deciding structures, on 2 k-points, scaled to their own volume of HfO2: HSE06 (510 eV, lengths × 1), DD-PBE0 (510 eV, lengths × 1.001) and PBEsol (510 eV, lengths × 0.9974). Lengths, charges and moments are r²SCAN's. DD-PBE0 is a dielectric-dependent hybrid, whose share of exact exchange, 0.22, is one over r²SCAN's electronic permittivity of the host. The cell's charge is fixed, on a uniform background, with no correction for its images. Levels are means over the k-points, counted from the perfect crystal's valence edge. One with little share near the defect is the host's. The cell's charge bends the bands, and so shifts them by tenths of an eV or more. A route is a chain of hops that carries the defect on without end, at least partly along the named direction, and its migration barrier is its highest point over that defect's lowest form. Of the host's atoms only O was sent from site to site, so forms and routes with antisites weren't sought, though any that turned up count. They could raise or lower the barrier. The clean boundary has the crystal's composition, and a strongly bound defect may mean that a real one doesn't. Each migration barrier counts from the lowest state in its own cell, so where the boundary binds the mover it can have a higher one than the crystal and still carry more.", "known_errors": "In random cases with a gap, a second search, twice as hard and on another potential, changed the easiest direction's value by 0.14 eV on average (10% of the mean value), and by over 0.1 eV in 2 of 12, and the other direction's by 0.05 eV on average (3% of the mean value), and by over 0.1 eV in 1 of 10. In tests, mostly of metals' grain boundaries, a new search in a cell of about twice the area changed the easiest direction's value by 0.15 eV on average (8% of the mean value), and by over 0.1 eV in 7 of 12, and the other direction's by 0.13 eV on average (6% of the mean value), and by over 0.1 eV in 3 of 11. One ordered boundary or interface at 0 K isn't a real one, which is more disordered and has many routes.", "lab_check": "This sort missed its lab check, of migration barriers in oxides. The mean error of r²SCAN was 2.69 eV for 6 measured activation energies, none in HfO₂ (75% of their size, with all of ours too low). Differences between movers in one oxide were off by 2.33 eV, or 166% of their measured size. A measured one can include the cost of forming the defect, which a migration barrier doesn't.", "clean_boundary": {"method": "r²SCAN", "crystal": "monoclinic", "disorientation_deg": 180.0, "energy_J_m2": 0.073, "excess_volume_A": 0.02, "work_of_separation_J_m2": 3.77, "roomiest_hole_radius_A": 2.03, "roomiest_hole_radius_in_the_bulk_A": 2.03, "repeat_in_coincidence_cells": 1, "found_by": "A search of 1,603 trials on interatomic potentials, ranked by the learned PET-MAD, varied the grains' slide, the boundary's number of atoms and its repeat, at the crystal's composition. r²SCAN relaxed the lowest candidates, and this is the lowest of those that ended soundly, or the simplest that ties with it."}, "gap_of_the_perfect_crystal_eV": {"r²SCAN": 4.59, "HSE06": 5.68, "DD-PBE0": 6.15, "PBEsol": 4.0}, "in_the_perfect_crystal": [{"defect": "the O interstitial", "searched": {"PET-MAD": {"starts": 114, "forms": 6, "paths": 131}, "r²SCAN": {"forms": 1, "paths": 1, "further_tops_looked_at": 2}}, "forms": [{"form": "A", "O_atom_farthest_off_a_site": {"neighbours_A": {"Hf": [2.06, 2.11, 2.18], "O": [2.35, 2.4, 2.53, 2.58, 2.6]}, "next_atom_beyond_those_A": 2.7, "Voronoi_volume_A3": 11.4, "from_the_nearest_O_site_A": 1.44, "Bader_charge_e": -1.31}, "host_atoms_well_off_their_sites": 2, "levels": {"r²SCAN": {"highest_filled": {"eV": 0.46, "share_near_the_defect": 0.81}, "lowest_empty": {"eV": 4.62, "share_near_the_defect": 0.01}}, "HSE06": {"highest_filled": {"eV": 0.46, "share_near_the_defect": 0.82}, "lowest_empty": {"eV": 5.72, "share_near_the_defect": 0.01}}}, "over_the_lowest_form_eV": {"r²SCAN": 0.0}}], "main_hops": [{"hop": 1, "between_forms": ["A", "A"], "atoms_that_move_A": [["O", 1.08], ["O", 1.01]], "O_at_the_top": {"neighbours_A": {"Hf": [2.1, 2.13, 2.15], "O": [2.34, 2.42, 2.61]}, "next_atom_beyond_those_A": 2.65, "Voronoi_volume_A3": 11.8, "Bader_charge_e": -1.33}, "levels": {"r²SCAN": {"highest_filled": {"eV": 0.52, "share_near_the_defect": 0.86}, "lowest_empty": {"eV": 4.62, "share_near_the_defect": 0.03}}, "HSE06": {"highest_filled": {"eV": 0.53, "share_near_the_defect": 0.87}, "lowest_empty": {"eV": 5.72, "share_near_the_defect": 0.03}}}, "top_over_its_two_ends_eV": {"r²SCAN": [0.23, 0.23]}, "top_over_the_lowest_form_eV": {"r²SCAN": 0.23}}], "lowest_route_in_any_direction": {"hops_in_a_repeat": 2, "repeat_A": 5.29, "highest_hop": 1, "migration_barrier_eV": {"r²SCAN": 0.23, "HSE06": 0.24, "DD-PBE0": 0.24, "PBEsol": 0.22}}}], "at_the_boundary": [{"defect": "the O interstitial", "searched": {"PET-MAD": {"starts": 121, "forms": 8, "paths": 204}, "r²SCAN": {"forms": 3, "paths": 7, "further_tops_looked_at": 9}}, "forms": [{"form": "A", "O_atom_farthest_off_a_site": {"height_A": 1.94, "neighbours_A": {"Hf": [2.08, 2.1, 2.16], "O": [2.35, 2.4, 2.54, 2.59]}, "next_atom_beyond_those_A": 2.63, "Voronoi_volume_A3": 11.4, "from_the_nearest_O_site_A": 1.44, "Bader_charge_e": -1.32}, "host_atoms_well_off_their_sites": 2, "levels": {"r²SCAN": {"highest_filled": {"eV": 0.64, "share_near_the_defect": 0.79}, "lowest_empty": {"eV": 4.59, "share_near_the_defect": 0.0}}, "HSE06": {"highest_filled": {"eV": 0.68, "share_near_the_defect": 0.8}, "lowest_empty": {"eV": 5.69, "share_near_the_defect": 0.0}}}, "over_the_lowest_form_eV": {"r²SCAN": 0.0}}, {"form": "B", "O_atom_farthest_off_a_site": {"height_A": 3.11, "neighbours_A": {"Hf": [2.05, 2.11, 2.19], "O": [2.36, 2.4, 2.52, 2.59, 2.6]}, "next_atom_beyond_those_A": 2.76, "Voronoi_volume_A3": 11.4, "from_the_nearest_O_site_A": 1.37, "Bader_charge_e": -1.31}, "host_atoms_well_off_their_sites": 2, "levels": {"r²SCAN": {"highest_filled": {"eV": 0.67, "share_near_the_defect": 0.75}, "lowest_empty": {"eV": 4.61, "share_near_the_defect": 0.0}}}, "over_the_lowest_form_eV": {"r²SCAN": 0.2}}, {"form": "C", "O_atom_farthest_off_a_site": {"height_A": 1.24, "neighbours_A": {"Hf": [2.05, 2.05]}, "next_atom_beyond_those_A": 2.27, "Voronoi_volume_A3": 10.7, "from_the_nearest_O_site_A": 1.78, "Bader_charge_e": -1.29}, "host_atoms_well_off_their_sites": 1, "levels": {"r²SCAN": {"highest_filled": {"eV": 1.09, "share_near_the_defect": 0.87}, "lowest_empty": {"eV": 4.58, "share_near_the_defect": 0.0}}}, "over_the_lowest_form_eV": {"r²SCAN": 0.42}}], "main_hops": [{"hop": 1, "between_forms": ["A", "A"], "atoms_that_move_A": [["O", 1.09], ["O", 1.03]], "O_at_the_top": {"height_A": 2.22, "neighbours_A": {"Hf": [2.09, 2.09, 2.16], "O": [2.34, 2.46, 2.62]}, "next_atom_beyond_those_A": 2.66, "Voronoi_volume_A3": 11.8, "Bader_charge_e": -1.33}, "levels": {"r²SCAN": {"highest_filled": {"eV": 0.67, "share_near_the_defect": 0.82}, "lowest_empty": {"eV": 4.59, "share_near_the_defect": 0.0}}, "HSE06": {"highest_filled": {"eV": 0.71, "share_near_the_defect": 0.82}, "lowest_empty": {"eV": 5.69, "share_near_the_defect": 0.0}}}, "top_over_its_two_ends_eV": {"r²SCAN": [0.21, 0.21]}, "top_over_the_lowest_form_eV": {"r²SCAN": 0.21}}, {"hop": 2, "between_forms": ["B", "B"], "atoms_that_move_A": [["O", 1.08], ["O", 1.01]], "O_at_the_top": {"height_A": 2.81, "neighbours_A": {"Hf": [2.09, 2.11, 2.13], "O": [2.34, 2.45]}, "next_atom_beyond_those_A": 2.63, "Voronoi_volume_A3": 11.8, "Bader_charge_e": -1.33}, "levels": {"r²SCAN": {"highest_filled": {"eV": 0.67, "share_near_the_defect": 0.83}, "lowest_empty": {"eV": 4.59, "share_near_the_defect": 0.0}}}, "top_over_its_two_ends_eV": {"r²SCAN": [0.2, 0.2]}, "top_over_the_lowest_form_eV": {"r²SCAN": 0.4}}, {"hop": 3, "between_forms": ["A", "B"], "atoms_that_move_A": [["O", 1.52], ["O", 1.2], ["O", 0.85]], "O_at_the_top": {"height_A": 1.99, "neighbours_A": {"Hf": [2.1, 2.13]}, "next_atom_beyond_those_A": 2.35, "Voronoi_volume_A3": 11.7, "Bader_charge_e": -1.33}, "levels": {"r²SCAN": {"highest_filled": {"eV": 0.97, "share_near_the_defect": 0.96}, "lowest_empty": {"eV": 4.6, "share_near_the_defect": 0.0}}, "HSE06": {"highest_filled": {"eV": 1.01, "share_near_the_defect": 0.96}, "lowest_empty": {"eV": 5.7, "share_near_the_defect": 0.0}}}, "top_over_its_two_ends_eV": {"r²SCAN": [0.63, 0.43]}, "top_over_the_lowest_form_eV": {"r²SCAN": 0.63}}], "lowest_route_along_[010]": {"hops_in_a_repeat": 4, "repeat_A": {"[010]": 5.18, "[001]": 5.29}, "highest_hop": 3, "migration_barrier_eV": {"r²SCAN": 0.63, "HSE06": 0.62, "DD-PBE0": 0.61, "PBEsol": 0.61}}, "lowest_route_along_[001]": {"hops_in_a_repeat": 2, "repeat_A": {"[010]": 0.0, "[001]": 5.29}, "highest_hop": 1, "migration_barrier_eV": {"r²SCAN": 0.21, "HSE06": 0.22, "DD-PBE0": 0.22, "PBEsol": 0.2}}}], "result": {"in the perfect crystal": {"migration_barrier_eV": {"r²SCAN": 0.23, "HSE06": 0.24, "DD-PBE0": 0.24, "PBEsol": 0.22}}, "along [010]": {"migration_barrier_eV": {"r²SCAN": 0.63, "HSE06": 0.62, "DD-PBE0": 0.61, "PBEsol": 0.61}}, "along [001]": {"migration_barrier_eV": {"r²SCAN": 0.21, "HSE06": 0.22, "DD-PBE0": 0.22, "PBEsol": 0.2}}, "easiest_direction_less_the_perfect_crystal_eV": {"r²SCAN": -0.02, "HSE06": -0.02, "DD-PBE0": -0.02, "PBEsol": -0.02}, "agreement": "In r²SCAN, HSE06, DD-PBE0 and PBEsol the difference is within 0.05 eV of zero. A charged cell gives no segregation energy, so this doesn't say whether the boundary carries more or less than the crystal. A barrier can be higher only because the defect is bound.", "log10_rates": {"about": "The common logarithm of (kT/h) exp(−E/kT), per second, with that migration barrier as E. The prefactor is assumed, and entropies and correlation are left out, so it may be off by a few powers of ten. It's for a defect that is already there.", "at_400_C": {"easiest direction": {"r²SCAN": 11.6, "HSE06": 11.5, "DD-PBE0": 11.5, "PBEsol": 11.6, "spread": 0.1}, "perfect crystal": {"r²SCAN": 11.4, "HSE06": 11.4, "DD-PBE0": 11.4, "PBEsol": 11.5, "spread": 0.1}}, "at_1000_C": {"easiest direction": {"r²SCAN": 12.6, "HSE06": 12.6, "DD-PBE0": 12.6, "PBEsol": 12.6, "spread": 0.0}, "perfect crystal": {"r²SCAN": 12.5, "HSE06": 12.5, "DD-PBE0": 12.5, "PBEsol": 12.6, "spread": 0.1}}}}, "structures": {"of": "the O interstitial, at the boundary, relaxed in r²SCAN", "cell_A": [[10.3634, 5.2949, 0.0], [0.0, 10.5898, 0.0], [0.0, 0.0, 30.2967]], "boundary_at_z_A": 15.15, "symbols": "Hf Hf Hf Hf Hf Hf Hf Hf Hf Hf Hf Hf Hf Hf Hf Hf O O O O O O O O O O O O O O O O Hf Hf Hf Hf Hf Hf Hf Hf Hf Hf Hf Hf Hf Hf Hf Hf Hf Hf Hf Hf Hf Hf Hf Hf Hf Hf Hf Hf Hf Hf Hf Hf Hf Hf Hf Hf Hf Hf Hf Hf Hf Hf Hf Hf Hf Hf Hf Hf Hf Hf Hf Hf Hf Hf Hf Hf Hf Hf Hf Hf Hf Hf Hf Hf Hf Hf Hf Hf Hf Hf Hf Hf Hf Hf Hf Hf Hf Hf Hf Hf O O O O O O O O O O O O O O O O O O O O O O O O O O O O O O O O O O O O O O O O O O O O O O O O O O O O O O O O O O O O O O O O O O O O O O O O O O O O O O O O O O O O O O O O O O O O O O O O O O O O O O O O O O O O O O O O O O O O O O O O O O O O O O O O O O O O O O O O O O O O O O O O O O O O O O O O O O O O O O O O O O O O O O O O O O O O O O O O O", "lowest_form_A": [[4.97, 0.0, 1.13], [2.8, 2.65, 1.13], [2.38, 0.0, 29.16], [0.21, 2.65, 29.16], [4.97, 5.3, 1.13], [2.8, 7.95, 1.13], [2.38, 5.3, 29.16], [0.21, 7.95, 29.16], [10.15, 5.3, 1.13], [7.99, 7.95, 1.13], [7.56, 5.3, 29.16], [5.4, 7.95, 29.16], [10.15, 10.6, 1.13], [7.99, 13.24, 1.13], [7.56, 10.6, 29.16], [5.4, 13.24, 29.16], [1.28, 3.95, 0.27], [1.31, 1.3, 0.27], [3.9, 1.3, 30.03], [3.87, 3.95, 30.03], [1.28, 9.24, 0.27], [1.31, 6.6, 0.27], [3.9, 6.6, 30.03], [3.87, 9.24, 30.03], [6.46, 9.24, 0.27], [6.49, 6.6, 0.27], [9.08, 6.6, 30.03], [9.05, 9.24, 30.03], [6.46, 14.54, 0.27], [6.49, 11.89, 0.27], [9.08, 11.89, 30.03], [9.05, 14.54, 30.03], [2.37, 4.34, 3.93], [0.22, 1.69, 3.94], [2.82, 1.75, 6.21], [4.96, 4.39, 6.2], [2.37, 3.48, 8.99], [0.22, 0.84, 9.0], [2.87, 0.85, 11.23], [4.97, 3.54, 11.22], [0.3, 5.4, 14.04], [2.29, 2.65, 13.89], [2.82, 5.35, 16.25], [4.95, 2.7, 16.24], [0.21, 0.99, 19.04], [2.37, 3.63, 19.05], [4.96, 3.56, 21.31], [2.8, 0.91, 21.31], [0.22, 1.8, 24.1], [2.37, 4.45, 24.1], [4.97, 4.37, 26.37], [2.8, 1.73, 26.37], [2.38, 9.64, 3.94], [0.22, 6.99, 3.93], [2.8, 7.04, 6.2], [4.97, 9.69, 6.22], [2.37, 8.74, 8.99], [0.2, 6.1, 8.99], [2.71, 6.17, 11.34], [4.97, 8.83, 11.24], [0.21, 10.81, 13.9], [2.33, 8.12, 14.01], [2.79, 10.67, 16.25], [4.96, 8.0, 16.24], [0.21, 6.28, 19.04], [2.38, 8.93, 19.04], [4.97, 8.85, 21.31], [2.8, 6.21, 21.31], [0.21, 7.1, 24.1], [2.37, 9.74, 24.1], [4.97, 9.67, 26.37], [2.8, 7.02, 26.37], [7.56, 9.63, 3.93], [5.4, 6.99, 3.94], [7.98, 7.04, 6.22], [10.14, 9.69, 6.19], [7.62, 8.78, 9.02], [5.36, 6.13, 8.99], [7.95, 6.24, 11.2], [10.32, 8.76, 11.55], [5.4, 10.64, 14.0], [7.56, 7.99, 13.99], [8.0, 10.65, 16.25], [10.15, 7.99, 16.23], [5.39, 6.28, 19.05], [7.56, 8.93, 19.04], [10.15, 8.85, 21.31], [7.99, 6.2, 21.31], [5.4, 7.1, 24.1], [7.56, 9.74, 24.1], [10.15, 9.67, 26.37], [7.99, 7.02, 26.37], [7.56, 14.93, 3.93], [5.4, 12.28, 3.93], [7.99, 12.34, 6.19], [10.15, 14.99, 6.2], [7.56, 14.07, 8.98], [5.43, 11.41, 8.99], [8.04, 11.44, 11.25], [10.14, 14.16, 11.23], [5.38, 15.92, 14.02], [7.58, 13.28, 14.01], [7.98, 15.94, 16.26], [10.15, 13.34, 16.25], [5.4, 11.58, 19.04], [7.55, 14.22, 19.05], [10.15, 14.15, 21.31], [7.99, 11.5, 21.31], [5.4, 12.39, 24.1], [7.56, 15.04, 24.1], [10.15, 14.96, 26.37], [7.99, 12.32, 26.37], [4.31, 1.71, 2.18], [3.47, 4.36, 2.18], [1.72, 2.6, 2.86], [0.88, 5.25, 2.86], [3.86, 0.32, 4.79], [3.92, 2.97, 4.79], [1.34, 0.47, 5.31], [1.25, 3.11, 5.3], [4.33, 0.84, 7.23], [3.45, 3.5, 7.22], [0.88, 4.37, 7.89], [1.72, 1.73, 7.93], [3.86, 4.73, 9.84], [3.95, 2.1, 9.8], [1.34, 4.92, 10.29], [1.31, 2.24, 10.4], [3.51, 2.6, 12.24], [4.5, 0.07, 12.18], [1.54, 4.24, 12.76], [2.08, 0.62, 13.08], [3.94, 1.42, 14.87], [3.86, 4.06, 14.89], [1.25, 4.07, 15.4], [1.34, 1.42, 15.49], [4.3, 0.99, 17.34], [3.47, 3.63, 17.34], [1.74, 0.11, 18.04], [0.85, 2.75, 18.03], [3.93, 4.99, 19.94], [3.84, 2.34, 19.94], [1.26, 4.85, 20.46], [1.33, 2.2, 20.47], [4.31, 1.8, 22.37], [3.46, 4.45, 22.37], [0.86, 3.56, 23.08], [1.73, 0.91, 23.08], [3.93, 0.51, 24.99], [3.84, 3.16, 24.99], [1.26, 0.37, 25.51], [1.33, 3.01, 25.51], [3.46, 5.27, 27.42], [4.31, 2.62, 27.42], [0.88, 4.37, 28.11], [1.72, 1.73, 28.11], [4.31, 7.01, 2.18], [3.47, 9.66, 2.18], [1.72, 7.9, 2.87], [0.87, 10.54, 2.87], [3.85, 5.62, 4.79], [3.92, 8.27, 4.79], [1.33, 5.76, 5.3], [1.26, 8.41, 5.3], [4.31, 6.14, 7.22], [3.46, 8.78, 7.23], [0.88, 9.67, 7.92], [1.71, 7.02, 7.91], [3.86, 10.03, 9.82], [3.87, 7.36, 9.88], [1.35, 10.2, 10.35], [1.22, 7.56, 10.34], [3.42, 8.05, 12.26], [4.3, 5.34, 12.28], [0.8, 9.01, 12.97], [1.52, 6.6, 12.93], [3.87, 6.72, 14.86], [3.89, 9.38, 14.9], [1.27, 9.39, 15.43], [1.34, 6.73, 15.44], [4.3, 6.28, 17.33], [3.46, 8.92, 17.33], [1.73, 5.39, 18.02], [0.85, 8.05, 18.03], [3.94, 10.29, 19.95], [3.84, 7.64, 19.94], [1.26, 10.14, 20.47], [1.33, 7.49, 20.46], [4.31, 7.1, 22.37], [3.46, 9.74, 22.37], [0.86, 8.86, 23.08], [1.73, 6.21, 23.08], [3.93, 5.81, 24.99], [3.84, 8.46, 24.99], [1.26, 5.66, 25.51], [1.33, 8.31, 25.5], [3.46, 10.56, 27.42], [4.31, 7.91, 27.42], [0.88, 9.67, 28.11], [1.72, 7.02, 28.11], [9.49, 7.01, 2.18], [8.65, 9.66, 2.18], [6.9, 7.89, 2.86], [6.06, 10.54, 2.86], [9.03, 5.62, 4.79], [9.1, 8.27, 4.79], [6.52, 5.76, 5.31], [6.44, 8.41, 5.31], [9.51, 6.15, 7.22], [8.64, 8.79, 7.23], [6.08, 9.67, 7.93], [6.91, 7.01, 7.94], [9.07, 10.06, 9.86], [9.12, 7.38, 9.83], [6.56, 10.19, 10.36], [6.4, 7.56, 10.33], [8.44, 8.08, 12.16], [9.46, 5.36, 12.2], [5.98, 8.83, 13.02], [6.9, 6.22, 12.97], [8.99, 6.7, 14.96], [9.05, 9.36, 14.86], [6.47, 9.35, 15.42], [6.45, 6.69, 15.42], [9.48, 6.27, 17.35], [8.66, 8.93, 17.33], [6.9, 5.38, 18.04], [6.04, 8.03, 18.02], [9.11, 10.29, 19.94], [9.02, 7.64, 19.95], [6.44, 10.14, 20.46], [6.51, 7.49, 20.46], [9.49, 7.1, 22.37], [8.64, 9.74, 22.37], [6.04, 8.86, 23.08], [6.91, 6.21, 23.08], [9.11, 5.81, 24.99], [9.02, 8.46, 24.99], [6.44, 5.66, 25.5], [6.51, 8.31, 25.5], [8.64, 10.56, 27.42], [9.49, 7.91, 27.42], [6.06, 9.67, 28.11], [6.9, 7.02, 28.11], [9.49, 12.31, 2.18], [8.65, 14.95, 2.18], [6.9, 13.19, 2.87], [6.06, 15.84, 2.87], [9.03, 10.92, 4.77], [9.1, 13.56, 4.78], [6.52, 11.05, 5.3], [6.43, 13.7, 5.3], [9.49, 11.43, 7.21], [8.63, 14.09, 7.22], [6.04, 14.96, 7.92], [6.9, 12.33, 7.92], [9.03, 15.34, 9.81], [9.09, 12.69, 9.83], [6.51, 15.5, 10.35], [6.45, 12.84, 10.37], [8.65, 13.24, 12.26], [9.54, 10.55, 12.34], [6.06, 14.18, 12.97], [6.97, 11.49, 13.0], [9.11, 12.02, 14.89], [9.04, 14.68, 14.86], [6.45, 14.64, 15.42], [6.51, 12.0, 15.42], [9.49, 11.59, 17.33], [8.65, 14.22, 17.33], [6.91, 10.68, 18.02], [6.04, 13.33, 18.02], [9.11, 15.58, 19.95], [9.02, 12.93, 19.94], [6.44, 15.43, 20.47], [6.51, 12.78, 20.46], [9.49, 12.39, 22.37], [8.64, 15.04, 22.37], [6.04, 14.15, 23.08], [6.91, 11.5, 23.08], [9.11, 11.1, 24.99], [9.02, 13.75, 24.99], [6.44, 10.96, 25.5], [6.51, 13.6, 25.5], [8.64, 15.86, 27.42], [9.49, 13.21, 27.42], [6.06, 14.96, 28.11], [6.9, 12.32, 28.11], [0.33, 2.26, 13.21]], "top_of_the_easiest_route_A": [[4.97, 0.0, 1.13], [2.8, 2.65, 1.13], [2.38, 0.0, 29.16], [0.21, 2.65, 29.16], [4.97, 5.3, 1.13], [2.8, 7.95, 1.13], [2.38, 5.3, 29.16], [0.21, 7.95, 29.16], [10.15, 5.3, 1.13], [7.99, 7.95, 1.13], [7.56, 5.3, 29.16], [5.4, 7.95, 29.16], [10.15, 10.6, 1.13], [7.99, 13.24, 1.13], [7.56, 10.6, 29.16], [5.4, 13.24, 29.16], [1.28, 3.95, 0.27], [1.31, 1.3, 0.27], [3.9, 1.3, 30.03], [3.87, 3.95, 30.03], [1.28, 9.24, 0.27], [1.31, 6.6, 0.27], [3.9, 6.6, 30.03], [3.87, 9.24, 30.03], [6.46, 9.24, 0.27], [6.49, 6.6, 0.27], [9.08, 6.6, 30.03], [9.05, 9.24, 30.03], [6.46, 14.54, 0.27], [6.49, 11.89, 0.27], [9.08, 11.89, 30.03], [9.05, 14.54, 30.03], [2.37, 4.34, 3.93], [0.21, 1.69, 3.94], [2.81, 1.74, 6.2], [4.97, 4.39, 6.21], [2.38, 3.48, 8.99], [0.24, 0.81, 8.99], [2.86, 0.88, 11.21], [5.0, 3.56, 11.21], [0.31, 5.32, 13.98], [2.36, 2.76, 13.88], [2.81, 5.36, 16.25], [4.97, 2.71, 16.24], [0.21, 1.0, 19.04], [2.37, 3.64, 19.05], [4.96, 3.56, 21.31], [2.8, 0.92, 21.31], [0.22, 1.81, 24.1], [2.37, 4.45, 24.1], [4.97, 4.38, 26.37], [2.8, 1.73, 26.37], [2.38, 9.64, 3.93], [0.22, 6.98, 3.93], [2.8, 7.04, 6.19], [4.96, 9.68, 6.2], [2.39, 8.72, 9.0], [0.21, 6.11, 8.99], [2.61, 6.09, 11.52], [4.92, 8.78, 11.25], [0.23, 10.87, 13.93], [2.28, 8.11, 14.04], [2.79, 10.69, 16.24], [4.95, 8.01, 16.24], [0.22, 6.29, 19.04], [2.38, 8.94, 19.04], [4.97, 8.86, 21.31], [2.8, 6.21, 21.31], [0.22, 7.1, 24.1], [2.38, 9.75, 24.1], [4.97, 9.67, 26.37], [2.8, 7.02, 26.37], [7.56, 9.63, 3.93], [5.4, 6.98, 3.94], [7.98, 7.04, 6.23], [10.14, 9.68, 6.2], [7.57, 8.77, 9.01], [5.33, 6.12, 9.01], [7.94, 6.22, 11.22], [10.17, 8.73, 11.36], [5.39, 10.64, 14.0], [7.55, 8.0, 14.0], [8.0, 10.66, 16.25], [10.16, 8.02, 16.24], [5.4, 6.29, 19.04], [7.55, 8.94, 19.04], [10.15, 8.86, 21.31], [7.99, 6.21, 21.31], [5.4, 7.1, 24.1], [7.56, 9.75, 24.1], [10.15, 9.67, 26.37], [7.99, 7.02, 26.37], [7.56, 14.93, 3.94], [5.4, 12.28, 3.93], [7.99, 12.33, 6.19], [10.15, 14.98, 6.2], [7.57, 14.06, 8.98], [5.42, 11.41, 8.99], [8.03, 11.45, 11.24], [10.19, 14.16, 11.27], [5.39, 15.93, 14.01], [7.59, 13.28, 14.01], [7.99, 15.95, 16.24], [10.15, 13.33, 16.25], [5.4, 11.58, 19.04], [7.55, 14.23, 19.05], [10.15, 14.16, 21.31], [7.99, 11.5, 21.31], [5.4, 12.4, 24.1], [7.56, 15.04, 24.1], [10.15, 14.97, 26.37], [7.99, 12.32, 26.37], [4.31, 1.71, 2.18], [3.47, 4.36, 2.18], [1.72, 2.6, 2.86], [0.88, 5.24, 2.86], [3.85, 0.32, 4.79], [3.92, 2.97, 4.79], [1.34, 0.46, 5.31], [1.25, 3.11, 5.3], [4.33, 0.84, 7.22], [3.44, 3.5, 7.21], [0.88, 4.37, 7.91], [1.72, 1.72, 7.93], [3.85, 4.71, 9.83], [3.95, 2.09, 9.79], [1.3, 4.88, 10.34], [1.3, 2.24, 10.38], [3.54, 2.63, 12.22], [4.41, 0.02, 12.22], [1.96, 4.58, 12.93], [1.98, 0.83, 13.03], [3.93, 1.44, 14.87], [3.91, 4.07, 14.91], [1.25, 4.08, 15.45], [1.33, 1.45, 15.45], [4.3, 1.0, 17.33], [3.48, 3.64, 17.34], [1.74, 0.12, 18.04], [0.85, 2.76, 18.03], [3.93, 5.0, 19.94], [3.84, 2.35, 19.94], [1.26, 4.85, 20.47], [1.33, 2.21, 20.47], [4.31, 1.81, 22.37], [3.46, 4.46, 22.37], [0.86, 3.57, 23.08], [1.73, 0.92, 23.08], [3.93, 0.52, 24.99], [3.84, 3.17, 24.99], [1.26, 0.37, 25.5], [1.33, 3.02, 25.5], [3.46, 5.27, 27.42], [4.31, 2.62, 27.42], [0.88, 4.37, 28.11], [1.72, 1.73, 28.11], [4.31, 7.01, 2.18], [3.46, 9.66, 2.18], [1.72, 7.89, 2.86], [0.87, 10.54, 2.87], [3.85, 5.62, 4.79], [3.92, 8.27, 4.78], [1.33, 5.75, 5.3], [1.26, 8.4, 5.3], [4.32, 6.14, 7.22], [3.46, 8.77, 7.23], [0.88, 9.66, 7.92], [1.71, 7.01, 7.9], [3.87, 10.02, 9.83], [3.87, 7.37, 9.88], [1.37, 10.19, 10.35], [1.22, 7.55, 10.33], [3.39, 7.96, 12.31], [4.4, 5.39, 12.23], [0.88, 9.17, 12.97], [1.22, 6.8, 12.87], [3.87, 6.72, 14.84], [3.86, 9.39, 14.89], [1.25, 9.41, 15.44], [1.34, 6.72, 15.42], [4.3, 6.29, 17.32], [3.46, 8.94, 17.33], [1.74, 5.4, 18.03], [0.86, 8.05, 18.03], [3.93, 10.3, 19.94], [3.84, 7.65, 19.94], [1.26, 10.15, 20.47], [1.33, 7.5, 20.46], [4.31, 7.1, 22.37], [3.46, 9.75, 22.37], [0.86, 8.86, 23.08], [1.73, 6.21, 23.08], [3.93, 5.81, 24.99], [3.84, 8.46, 24.99], [1.26, 5.66, 25.5], [1.33, 8.31, 25.5], [3.46, 10.56, 27.42], [4.31, 7.92, 27.42], [0.88, 9.67, 28.11], [1.72, 7.02, 28.11], [9.49, 7.01, 2.18], [8.65, 9.65, 2.18], [6.9, 7.89, 2.86], [6.06, 10.54, 2.86], [9.03, 5.62, 4.8], [9.1, 8.26, 4.8], [6.52, 5.76, 5.31], [6.44, 8.4, 5.31], [9.51, 6.14, 7.24], [8.63, 8.78, 7.23], [6.07, 9.67, 7.92], [6.9, 7.01, 7.95], [9.03, 10.05, 9.84], [9.14, 7.4, 9.85], [6.54, 10.19, 10.37], [6.39, 7.54, 10.34], [8.39, 8.08, 12.14], [9.52, 5.46, 12.2], [5.95, 8.81, 13.03], [6.96, 6.2, 13.0], [9.02, 6.73, 14.93], [9.03, 9.39, 14.87], [6.46, 9.36, 15.42], [6.46, 6.7, 15.41], [9.48, 6.29, 17.34], [8.66, 8.94, 17.33], [6.91, 5.39, 18.02], [6.04, 8.04, 18.01], [9.11, 10.3, 19.94], [9.02, 7.65, 19.95], [6.44, 10.14, 20.46], [6.51, 7.5, 20.45], [9.49, 7.1, 22.37], [8.64, 9.75, 22.37], [6.04, 8.86, 23.07], [6.91, 6.21, 23.07], [9.11, 5.81, 24.99], [9.02, 8.46, 24.99], [6.44, 5.66, 25.5], [6.52, 8.31, 25.5], [8.64, 10.56, 27.42], [9.49, 7.92, 27.42], [6.06, 9.67, 28.11], [6.9, 7.02, 28.11], [9.49, 12.3, 2.18], [8.65, 14.95, 2.18], [6.9, 13.19, 2.87], [6.06, 15.84, 2.87], [9.03, 10.91, 4.78], [9.11, 13.56, 4.79], [6.52, 11.05, 5.3], [6.44, 13.7, 5.3], [9.49, 11.43, 7.22], [8.64, 14.08, 7.22], [6.04, 14.95, 7.93], [6.91, 12.32, 7.92], [9.05, 15.32, 9.84], [9.09, 12.68, 9.84], [6.53, 15.5, 10.34], [6.46, 12.84, 10.37], [8.67, 13.26, 12.27], [9.54, 10.5, 12.28], [6.07, 14.17, 12.97], [6.96, 11.49, 12.99], [9.11, 12.02, 14.89], [9.06, 14.69, 14.85], [6.48, 14.64, 15.42], [6.51, 12.01, 15.42], [9.48, 11.6, 17.34], [8.65, 14.23, 17.33], [6.91, 10.69, 18.02], [6.05, 13.34, 18.03], [9.11, 15.59, 19.94], [9.02, 12.94, 19.94], [6.44, 15.44, 20.46], [6.51, 12.79, 20.46], [9.49, 12.4, 22.37], [8.64, 15.05, 22.37], [6.04, 14.16, 23.08], [6.91, 11.51, 23.08], [9.11, 11.11, 24.99], [9.03, 13.76, 24.99], [6.44, 10.96, 25.5], [6.52, 13.61, 25.5], [8.64, 15.86, 27.42], [9.49, 13.21, 27.42], [6.06, 14.96, 28.11], [6.9, 12.32, 28.11], [0.38, 2.71, 13.18]]}, "run_times": ["search for forms and paths on the learned potential PET-MAD (289 atoms): 10,499 s on 16 vCPUs (AMD EPYC).", "r²SCAN relaxations of forms, paths and saddles in the DFT code, 89 runs (241 to 289 atoms): 100 to 7,661 s each on 16 vCPUs (AMD EPYC, AMD EPYC 9755, Intel Xeon, Intel Xeon 6975P-C, Intel Xeon Platinum 8175M, Intel Xeon Platinum 8259CL).", "search for forms and paths on the learned potential PET-MAD, 11 runs (241 to 289 atoms): 3 to 6,383 s each on 8 vCPUs (AMD EPYC, Intel Xeon).", "r²SCAN single point, with a search for lower electronic states, in the DFT code, 9 runs (240 to 289 atoms): 27 to 58 s each on one H100.", "HSE06 stresses of the perfect crystal, for its lattice, in the DFT code (12 atoms): 42 s on 16 vCPUs (AMD EPYC).", "HSE06 single point, with a search for lower electronic states, in the DFT code, 6 runs (241 to 289 atoms): 82 to 131 s each on one H100.", "r²SCAN electronic permittivity of the perfect crystal (12 atoms): 29 s on 16 vCPUs (AMD EPYC).", "DD-PBE0 stresses of the perfect crystal, for its lattice, in the DFT code (12 atoms): 34 s on 16 vCPUs (AMD EPYC).", "DD-PBE0 single point, with a search for lower electronic states, in the DFT code, 6 runs (241 to 289 atoms): 95 to 156 s each on one H100.", "PBEsol stresses of the perfect crystal, for its lattice, in the DFT code (12 atoms): 10 s on 16 vCPUs (AMD EPYC).", "PBEsol single point, with a search for lower electronic states, in the DFT code, 5 runs (241 to 289 atoms): 19 to 26 s each on one H100.", "r²SCAN single point, with a search for lower electronic states, in the DFT code (288 atoms): 37 s on one H200.", "PBEsol single point, with a search for lower electronic states, in the DFT code, 2 runs (240 to 288 atoms): 21 to 22 s each on one H200.", "r²SCAN band edges of the perfect crystal (12 atoms): 5 s on 16 vCPUs (AMD EPYC).", "HSE06 band edges of the perfect crystal (12 atoms): 14 s on 16 vCPUs (AMD EPYC).", "DD-PBE0 band edges of the perfect crystal (12 atoms): 16 s on 16 vCPUs (AMD EPYC).", "PBEsol band edges of the perfect crystal (12 atoms): 4 s on 16 vCPUs (AMD EPYC).", "HSE06 single point, with a search for lower electronic states, in the DFT code (240 atoms): 86 s on one H200.", "DD-PBE0 single point, with a search for lower electronic states, in the DFT code (240 atoms): 99 s on one H200."]}